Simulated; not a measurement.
{"property": "local vibrational modes of a defect", "host": "4H-SiC", "formula": "SiC", "defect": "an interstitial C paired with an interstitial H", "symbol": "C_i–H_i", "charge": "+1", "space_group_of_the_host": "P6_3mc", "series": ["Local modes of an interstitial H paired with another defect, in 4H-SiC", "Local modes of C_i–H_i in 4H-SiC, by charge", "Local modes of C_i–H_i(+1) across hosts"], "method": "Every value is calculated by DFT, and not measured, in the plane-wave PAW program VASP 6.6.1, and is in the meta-GGA r²SCAN unless it's under another method's name. The cell has 96 sites, on the lattice of r²SCAN in our DFT code, with one mean-value k-point, a cutoff of 500 eV and the PAW files C_GW_new, H_GW and Si. Its charge has a uniform background, and its forces no correction for that. Each run began with a rough one in PBEsol, from neutral atoms, whose mismatch in charge can set off a BRMIX warning there. The form and spin that it starts from were the lowest at this charge in HSE06, in a search of many sites, shapes and spins in our DFT code, on an earlier build, in which this charge is stable for some Fermi levels. That leaves out states whose carrier spreads into the host's bands. Such a search misses a lower form in about 4% of cases. r²SCAN relaxed that start, and moved each light atom (H#2 and C#1) by ±0.02 Å along three axes. The other force constants began as the perfect supercell's in r²SCAN, with guessed springs for new bonds. Those that a local mode needs were then calculated, by further moves along it, until at least 95% of it lay along calculated moves. That analysis is by our own code. To compare methods, the screened hybrid HSE06 and the GGAs PBEsol and RPBE were each set to relax the defect in that cell, and to move it there along the highest of those modes, up to three (only the highest of a degenerate set), allowing for a small change in their shape. All keep that one lattice. Each method's own would change its values. A stretch's anharmonic levels solve Schrödinger's equation on r²SCAN's curve along that mode alone. That leaves out its coupling to bends, rotation and the neighbours' own motion, which matters most for H between two atoms or in a strong hydrogen bond. There is no dispersion term, spin–orbit coupling, temperature or zero-point expansion of the lattice.", "lab_check": "For modes of H, r²SCAN passed a check against 43 measured lines, mostly stretches, in Si, Ge, III–V and II–VI compounds and oxides. Taking the anharmonic fundamental where one is given, it was 3.3% off on average and 12% at worst, and its changes between defects in one host were 15% off, with the right sign in all 61 that were over 3%. Ten of those stretches have only a harmonic value, which was 5% too high on average. With the same anharmonic shifts, HSE06 was about 4% off (mostly too high), PBEsol 6% (mostly too low) and RPBE 3%. For modes of heavier atoms, r²SCAN passed a check against 45 measured lines in semiconductors, with none in an oxide. It found no mode for one. Its harmonic values of the rest were 2.0% off on average and 9% at worst, and its changes between defects in one host were 8% off, with the right sign in 269 of the 270 that were over 3%. HSE06 was about 2% off, and PBEsol and RPBE 3 to 4% too low. Over both H and heavier atoms, 45 isotope shifts were 4.6% off. Most of the measured lines were read in abstracts, reviews and tables, and no mode in a gap of the host's bands was among them.", "known_error": "In 95 defects in oxides, nitrides and other crystals with wide gaps, a cell of about twice this size changed local modes by 0.5% on average and 2.6% at most, but for one that relaxed otherwise. A 2×2×2 k-mesh changed those of about 120 defects by 0.2% on average and 3% at most. Harder PAW files at 950 eV changed 115 defects' modes by 0.5% on average and 7% at most. Moving every atom changed three defects' by at most 0.2%. A mode near a band's edge can count as local in one cell and not in another, and one can be missed if it's weakly localised, above all in a gap, or if it lies mostly on a displaced neighbour. Under 1,000 cm⁻¹ HSE06's values, which come from its forces, are now and then rough. ", "definitions": "A local mode here lies outside the perfect crystal's phonon bands (over 1% above their top, or in a gap and 2.5% clear of them), and has at least 30% of its kinetic energy on the light atoms and their neighbours. The defect's other atoms may have modes of their own, which are given apart, and only where they were calculated and lie over 2% above the bands. The point group is that of the atoms within about 3 Å of the defect, to 0.05 Å. Modes that it makes degenerate are given as one, at their mean, since the cell's shape and its k-points can split them, and can lower the point group too. Wavenumbers are harmonic unless they're called anharmonic, and are for each element's commonest isotope. Whether a mode shows in infrared absorption or Raman scattering isn't calculated. A light atom's force constants and own wavenumbers are with every other atom held, along its three principal axes, and aren't lines of a spectrum. Its quartiles are those of the wavenumbers among which its kinetic energy along that axis is shared once all atoms move. Inside the host's bands these are rough, since they rest mostly on the perfect crystal's force constants, and are no sharp lines. A small v is a vacancy.", "structure_in_r²SCAN": {"shape": "One H lies between the sites, with 1 C at 1.09 Å. One C lies 0.80 Å from a 4-fold site of C, with 1 H at 1.09 Å, 1 C at 1.34 Å and 2 Si at 1.86 Å. Those two atoms are 1.09 Å apart. Of the host's other atoms, these have drawn apart: C–Si from 1.88 to 2.57 Å and C–Si from 1.88 to 2.57 Å.", "point_group": "Cs", "atoms_Å": {"C#1": "0.000 0.000 0.000", "H#2": "0.606 0.352 -0.837", "C#3": "-1.103 -0.634 -0.431", "Si#4": "-0.595 1.625 0.678", "Si#5": "1.112 -1.328 0.681", "Si#6": "-2.405 -1.388 0.561", "Si#7": "-0.819 -0.469 -2.243"}, "largest_force_left_eV/Å": 0.007}, "electrons_in_r²SCAN": {"net_spin_μB": 0, "least_gap_within_one_spin_at_the_k_point_eV": 1.58, "energies_of_other_net_spins_above_it_unrelaxed_eV": {"2 μB": 1.46}}, "top_of_the_host's_phonon_bands_in_r²SCAN": "956 cm⁻¹, from the force constants of a perfect cell of 160 sites. Those lack the long-range field of the longest longitudinal optical waves, which may lie higher, or in a gap. Without that field a gap among the optical bands can also close, and a mode in it then isn't listed.", "local_modes": [{"r²SCAN_wavenumber_cm⁻¹": 2952, "degeneracy": 1, "lies": "209% above the host's phonon bands", "motion": "It mainly stretches C#1–H#2.", "shares_of_its_kinetic_energy": {"H#2": 0.93, "C#1": 0.07}, "moves_for_a_longest_of_1": {"C#1": "-0.04 -0.02 0.06", "H#2": "0.58 0.33 -0.74"}, "changes_of_bonds_with_those_moves": {"C#1–H#2": 1.08}, "direction_of_H#2's_move": "42° from the c axis", "isotopes_in_r²SCAN": [{"change": "D in place of H at H#2", "wavenumber_cm⁻¹": 2162, "shift_cm⁻¹": -790.8, "ratio_of_H's_to_D's": 1.366}, {"change": "¹³C in place of ¹²C at C#1", "wavenumber_cm⁻¹": 2945, "shift_cm⁻¹": -7.7}], "anharmonic_in_r²SCAN": {"fundamental_cm⁻¹": 2796, "change_from_the_harmonic_%": -5.3, "first_overtone_cm⁻¹": 5434, "fundamental_with_D_cm⁻¹": 2078, "ratio_of_H's_to_D's": 1.346, "change_in_C#1–H#2_in_Å_and_energy_in_eV": ["-0.282 2.241", "-0.141 0.401", "0.000 0.000", "0.141 0.223", "0.282 0.677", "0.423 1.179", "0.564 1.660"]}, "by_method_cm⁻¹": {"r²SCAN": 2952, "HSE06": 2978, "PBEsol": 2799, "RPBE": 2853}, "methods'_range_as_%_of_their_mean": 6.2}, {"r²SCAN_wavenumber_cm⁻¹": 1560, "degeneracy": 1, "lies": "63% above the host's phonon bands", "motion": "It mainly stretches C#3–C#1.", "shares_of_its_kinetic_energy": {"C#3": 0.54, "C#1": 0.38, "H#2": 0.07}, "moves_for_a_longest_of_1": {"C#1": "0.55 0.32 0.15", "H#2": "0.74 0.43 0.51", "C#3": "-0.66 -0.38 -0.13"}, "changes_of_bonds_with_those_moves": {"C#1–H#2": -0.13, "C#1–C#3": 1.42, "C#1–Si#4": -0.15, "C#1–Si#5": -0.16}, "direction_of_C#1's_move": "76° from the c axis", "isotopes_in_r²SCAN": [{"change": "D in place of H at H#2", "wavenumber_cm⁻¹": 1551, "shift_cm⁻¹": -9.0, "ratio_of_H's_to_D's": 1.006}, {"change": "¹³C in place of ¹²C at C#1", "wavenumber_cm⁻¹": 1539, "shift_cm⁻¹": -21.5}, {"change": "¹³C in place of ¹²C at C#3", "wavenumber_cm⁻¹": 1528, "shift_cm⁻¹": -32.2}], "by_method_cm⁻¹": {"r²SCAN": 1560, "HSE06": 1589, "PBEsol": 1529, "RPBE": 1526}, "methods'_range_as_%_of_their_mean": 4.1}, {"r²SCAN_wavenumber_cm⁻¹": 1465, "degeneracy": 1, "lies": "53% above the host's phonon bands", "motion": "H#2 moves across its bond to C#1: a bend, or wag.", "shares_of_its_kinetic_energy": {"H#2": 0.82, "C#1": 0.12, "C#3": 0.05}, "moves_for_a_longest_of_1": {"C#1": "0.07 0.04 0.08", "H#2": "-0.65 -0.38 -0.65", "C#3": "-0.02 -0.01 -0.07"}, "changes_of_bonds_with_those_moves": {"C#1–C#3": 0.14}, "direction_of_H#2's_move": "49° from the c axis", "isotopes_in_r²SCAN": [{"change": "D in place of H at H#2", "no_value": "It then mixes with other modes, or no longer counts as local."}, {"change": "¹³C in place of ¹²C at C#1", "wavenumber_cm⁻¹": 1457, "shift_cm⁻¹": -8.3}, {"change": "¹³C in place of ¹²C at C#3", "wavenumber_cm⁻¹": 1462, "shift_cm⁻¹": -2.9}], "by_method_cm⁻¹": {"r²SCAN": 1465, "HSE06": 1456, "PBEsol": 1371, "RPBE": 1401}, "methods'_range_as_%_of_their_mean": 6.7}, {"r²SCAN_wavenumber_cm⁻¹": 1179, "degeneracy": 1, "lies": "23% above the host's phonon bands", "motion": "H#2 moves across its bond to C#1: a bend, or wag.", "shares_of_its_kinetic_energy": {"H#2": 0.95, "C#1": 0.02}, "moves_for_a_longest_of_1": {"H#2": "-0.50 0.86 0.00"}, "direction_of_H#2's_move": "90° from the c axis", "isotopes_in_r²SCAN": [{"change": "D in place of H at H#2", "no_value": "It then mixes with other modes, or no longer counts as local."}, {"change": "¹³C in place of ¹²C at C#1", "wavenumber_cm⁻¹": 1178, "shift_cm⁻¹": -1.0}]}, {"r²SCAN_wavenumber_cm⁻¹": 968, "degeneracy": 1, "lies": "1% above the host's phonon bands, but so near them that the longest longitudinal optical waves, which the cell lacks, may reach it", "motion": "It's mostly a motion of other atoms, with under a tenth of its kinetic energy on H#2 and C#1.", "shares_of_its_kinetic_energy": {"C#3": 0.59, "Si#6": 0.11, "Si#7": 0.06, "H#2": 0.05}, "moves_for_a_longest_of_1": {"C#1": "0.12 0.08 0.10", "H#2": "0.59 0.40 0.64", "C#3": "0.32 0.19 -0.93", "Si#6": "-0.17 -0.10 0.20", "Si#7": "-0.06 -0.03 0.20"}, "changes_of_bonds_with_those_moves": {"C#1–C#3": 0.11}, "isotopes_in_r²SCAN": [{"change": "D in place of H at H#2", "no_value": "It then mixes with other modes, or no longer counts as local."}, {"change": "¹³C in place of ¹²C at C#3", "no_value": "It then mixes with other modes, or no longer counts as local."}]}, {"r²SCAN_wavenumber_cm⁻¹": 648, "degeneracy": 1, "lies": "in the gap between the host's phonon bands, from 627 to 740 cm⁻¹", "shares_of_its_kinetic_energy": {"C#1": 0.33, "Si#5": 0.13, "Si#4": 0.11, "C#3": 0.06, "Si#7": 0.04, "H#2": 0.03}, "moves_for_a_longest_of_1": {"C#1": "-0.12 -0.06 -0.99", "H#2": "-0.11 -0.08 -0.98", "C#3": "-0.31 -0.12 -0.25", "Si#4": "-0.09 0.31 0.20", "Si#5": "0.21 -0.27 0.23", "Si#7": "0.05 0.03 0.23"}, "changes_of_bonds_with_those_moves": {"C#1–Si#4": 0.75, "C#1–Si#5": 0.8}, "direction_of_C#1's_move": "8° from the c axis", "isotopes_in_r²SCAN": [{"change": "D in place of H at H#2", "no_value": "It then mixes with other modes, or no longer counts as local."}, {"change": "¹³C in place of ¹²C at C#1", "no_value": "It then mixes with other modes, or no longer counts as local."}]}], "light_atoms_in_r²SCAN": [{"atom": "H#2", "neighbours_Å": {"C#1": 1.092}, "principal_axes": [{"axis": "-0.59 -0.34 0.74", "force_constant_eV/Å²": 30.2, "own_wavenumber_cm⁻¹": 2855, "quartiles_cm⁻¹": [2950, 2950, 2950]}, {"axis": "-0.64 -0.37 -0.68", "force_constant_eV/Å²": 7.46, "own_wavenumber_cm⁻¹": 1418, "quartiles_cm⁻¹": [1470, 1470, 1470]}, {"axis": "-0.50 0.87 0.00", "force_constant_eV/Å²": 4.98, "own_wavenumber_cm⁻¹": 1160, "quartiles_cm⁻¹": [1180, 1180, 1180]}], "harmonic_zero_point_energy_saved_by_D_meV": 96}, {"atom": "C#1", "neighbours_Å": {"H#2": 1.092, "C#3": 1.343, "Si#4": 1.859, "Si#5": 1.861}, "principal_axes": [{"axis": "-0.86 -0.49 -0.09", "force_constant_eV/Å²": 59.8, "own_wavenumber_cm⁻¹": 1164, "quartiles_cm⁻¹": [470, 650, 1560]}, {"axis": "-0.09 -0.04 1.00", "force_constant_eV/Å²": 37.7, "own_wavenumber_cm⁻¹": 924, "quartiles_cm⁻¹": [500, 630, 650]}, {"axis": "-0.50 0.87 -0.01", "force_constant_eV/Å²": 24.7, "own_wavenumber_cm⁻¹": 749, "quartiles_cm⁻¹": [730, 760, 890]}]}], "bonds_by_method_Å": {"C#1–H#2": {"r²SCAN": 1.092, "HSE06": 1.093, "PBEsol": 1.113, "RPBE": 1.103}}, "host_crystal": {"primitive_cell_Å": ["3.0779 0.0000 0.0000", "-1.5390 2.6655 0.0000", "0.0000 0.0000 10.0772"], "supercell_matrices": {"96 sites": [[4, 2, 0], [-2, 2, 0], [1, 2, 1]]}}, "run_times": ["r²SCAN relaxation, force constants and local modes, in VASP, in the small cell (98 atoms): 2,985 s on 16 vCPUs (AMD EPYC).", "HSE06 relaxation and displacements, in VASP, in the small cell (98 atoms): 1,189 s on 32 vCPUs (AMD EPYC).", "PBEsol relaxation and displacements, in VASP, in the small cell (98 atoms): 333 s on 16 vCPUs (AMD EPYC).", "RPBE relaxation and displacements, in VASP, in the small cell (98 atoms): 338 s on 16 vCPUs (AMD EPYC).", "r²SCAN single point at another spin, in VASP, in the small cell (98 atoms): 119 s on 16 vCPUs (AMD EPYC)."]}